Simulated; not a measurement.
{"reaction": "Pt(PF3)3 + CH3OH → PtH(CH3O)(PF3)3", "what": "Oxidative addition in the gas: the metal inserts into the O–H bond of CH3OH.", "about": "One reaction of two uncharged molecules in the gas. The first is a precursor for atomic layer or chemical vapour deposition, a fragment of one or the product of its earlier exchanges, and the other a co-reactant, etchant, by-product or radical that it may meet. Such reactions run where doses overlap, and are only analogues of those on a surface. The reaction was listed by rule, so the same pair may react faster in another way, and its molecules may never have been made. Each is taken as a monomer, though some, such as BH3 and many of Al's, dimerise. Formulas show which atoms are joined, and no multiple bonds.", "method": {"program": "PySCF 2.15.1, in Gaussian basis sets with density fitting. Elements beyond Kr have scalar-relativistic core potentials, and lighter ones no relativity.", "search": "The learned potential OrbMol-v2 searched each molecule's shapes, conformers and spins. It sought the path from random guesses with the bonds half made, and by drawing the free molecules together, and followed each saddle down on both sides. Isomers of one complex are taken to interconvert freely.", "structures": "The lowest few forms of each molecule and the lowest path's saddles were relaxed in ωB97X-D3(BJ), in def2-TZVP with def2-SVP on C and H. So were that path's intermediates, and the reactants' complex and the deepest one where the potential binds them by over 34 kJ/mol, in one whole spin. That functional also gave the harmonic vibrations (by finite differences), the dipoles, the Mayer bond orders and the Hirshfeld charges, whose free atoms are spherical, spin-restricted Hartree–Fock ones."}, "no_result": "No minimum was found in which PtH(CH3O)(PF3)3 stays as it's written. In ωB97X-D3(BJ) the lowest of its 3 starts relaxed to a form in which a new O–P bond has formed and a ligand has left the Pt. So no path was sought.", "run_times": ["search over shapes, conformers and spins, with the learned potential OrbMol-v2, 3 runs (6 to 19 atoms): 12 to 102 s each on 4 vCPUs (AMD EPYC).", "ωB97X-D3(BJ) relaxations and vibrations, and single points in four functionals, in PySCF, 2 runs (13 to 19 atoms): 1,289 to 2,455 s each on 32 vCPUs (AMD EPYC).", "ωB97X-D3(BJ) relaxations and vibrations, and single points in four functionals, in PySCF (6 atoms): 31 s on 4 vCPUs (AMD EPYC)."]}